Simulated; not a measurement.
{"series": "Wet etching by two HF, with 3 further water molecules: Si–N(SiH₃)₂, with NH₂ or OH on the centre", "what_changes": "the number of OH groups on the centre", "about": "These values are gathered from the members' own records, and the series may have further members that aren't given here. A pair of members is compared in the methods that have both. The methods disagree on it if two put it in opposite orders, each by more than any stated margin, and it's otherwise too close to tell if one is within that margin. Signs are counted likewise. A percentage is null where the mean size is within the margin. Agreement between methods doesn't show that they're right.", "quantities": [{"quantity": "the free-energy barrier at 25 °C, in kJ/mol, as the largest rise from the separate reactants, their complex or an intermediate", "methods_and_checks": ["Each cluster is a free molecule, whose name gives the bond that breaks after a dash, or as atoms 1 and 2 of its SMILES, and one step's rate isn't a film's etch rate. The functionals' values are def2-TZVPD single points by PySCF 2.15.1, in SMD water unless another continuum is named, on B3LYP-D4's structures, which a learned potential proposed, and with B3LYP-D4's vibrations. Any CCSD(T) is Psi4 1.11's DLPNO, with MP2's correction to the basis limit and ωB97M-V's solvation. The separate reactants are the cluster alone, and the etchant with its waters, each at 1 mol/L but for water, which is pure. Every method's barrier is along the path whose top is the lowest found by ωB97M-V, though it may start from a minimum beside that path, and every method's highest free energy is on that same path, which needn't be the lowest by the other methods. These calculations missed their check against measurements. ωB97M-V's barriers are 13 kJ/mol (17%) off on average for molecules in water, and order 49 of 53 clearly different pairs rightly, but its differences are about as far off as the measured ones are large. Against films' etch rates it's 27 kJ/mol (30%) off for Si, Ge and their compounds, and 44 (54%) too low for metals' oxides. It orders only 24 of 35 clear pairs of films rightly, and wrongly makes nitride faster than silica in dilute HF, and Ge slower than Si in H₂O₂.", "The etchant's parts start together, and the cost of bringing them together from a dilute bath is left out."]}, {"quantity": "the path's highest free energy above the separate reactants at 25 °C, in kJ/mol", "methods_and_checks": ["Each cluster is a free molecule, whose name gives the bond that breaks after a dash, or as atoms 1 and 2 of its SMILES, and one step's rate isn't a film's etch rate. The functionals' values are def2-TZVPD single points by PySCF 2.15.1, in SMD water unless another continuum is named, on B3LYP-D4's structures, which a learned potential proposed, and with B3LYP-D4's vibrations. Any CCSD(T) is Psi4 1.11's DLPNO, with MP2's correction to the basis limit and ωB97M-V's solvation. The separate reactants are the cluster alone, and the etchant with its waters, each at 1 mol/L but for water, which is pure. Every method's barrier is along the path whose top is the lowest found by ωB97M-V, though it may start from a minimum beside that path, and every method's highest free energy is on that same path, which needn't be the lowest by the other methods. These calculations missed their check against measurements. ωB97M-V's barriers are 13 kJ/mol (17%) off on average for molecules in water, and order 49 of 53 clearly different pairs rightly, but its differences are about as far off as the measured ones are large. Against films' etch rates it's 27 kJ/mol (30%) off for Si, Ge and their compounds, and 44 (54%) too low for metals' oxides. It orders only 24 of 35 clear pairs of films rightly, and wrongly makes nitride faster than silica in dilute HF, and Ge slower than Si in H₂O₂.", "The etchant's parts start together, and the cost of bringing them together from a dilute bath is left out."], "members": [{"member": "Si(NH₂)₃–N(SiH₃)₂", "ωB97M-V": -4.2, "PBE0-D3(BJ)": 3.4, "r²SCAN-D4": -2.9, "LC-ωPBE-D3(BJ)": -4.4, "ωB97M-V in C-PCM": 5.3}, {"member": "Si(NH₂)₂(OH)–N(SiH₃)₂", "ωB97M-V": 13.1, "PBE0-D3(BJ)": 14.0, "r²SCAN-D4": 8.2, "LC-ωPBE-D3(BJ)": 14.8, "ωB97M-V in C-PCM": 16.9}, {"member": "Si(NH₂)(OH)₂–N(SiH₃)₂", "ωB97M-V": 9.8, "PBE0-D3(BJ)": 13.3, "r²SCAN-D4": 6.6, "LC-ωPBE-D3(BJ)": 10.6, "ωB97M-V in C-PCM": 15.4}, {"member": "Si(OH)₃–N(SiH₃)₂", "ωB97M-V": 62.8, "PBE0-D3(BJ)": 66.8, "r²SCAN-D4": 61.3, "LC-ωPBE-D3(BJ)": 65.1, "ωB97M-V in C-PCM": 73.6}], "agreement": {"margin": 4.0, "all methods": {"on_each_member's_sign": {"agree": 3, "disagree": 1}, "on_each_pair's_order": {"agree": 5, "disagree": 0, "too_close_to_tell": 1}}, "PBE0-D3(BJ) against ωB97M-V": {"on_each_member's_sign": {"agree": 3, "disagree": 0, "too_close_to_tell": 1}, "on_each_pair's_order": {"agree": 5, "disagree": 0, "too_close_to_tell": 1}, "mean_difference": 4.0, "mean_absolute_difference_as_percent_of_the_mean_size": 17.8, "mean_absolute_difference_in_changes_between_members_as_percent_of_their_mean_size": 10.1}, "r²SCAN-D4 against ωB97M-V": {"on_each_member's_sign": {"agree": 3, "disagree": 0, "too_close_to_tell": 1}, "on_each_pair's_order": {"agree": 5, "disagree": 0, "too_close_to_tell": 1}, "mean_difference": -2.08, "mean_absolute_difference_as_percent_of_the_mean_size": 12.1, "mean_absolute_difference_in_changes_between_members_as_percent_of_their_mean_size": 9.9}, "LC-ωPBE-D3(BJ) against ωB97M-V": {"on_each_member's_sign": {"agree": 4, "disagree": 0}, "on_each_pair's_order": {"agree": 5, "disagree": 0, "too_close_to_tell": 1}, "mean_difference": 1.15, "mean_absolute_difference_as_percent_of_the_mean_size": 5.6, "mean_absolute_difference_in_changes_between_members_as_percent_of_their_mean_size": 4.1}, "ωB97M-V in C-PCM against ωB97M-V": {"on_each_member's_sign": {"agree": 3, "disagree": 1}, "on_each_pair's_order": {"agree": 5, "disagree": 0, "too_close_to_tell": 1}, "mean_difference": 7.42, "mean_absolute_difference_as_percent_of_the_mean_size": 33.0, "mean_absolute_difference_in_changes_between_members_as_percent_of_their_mean_size": 12.2}}}]}